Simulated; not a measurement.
{"material": "Fm-3m Co(111) on P4/nmm SrHBr(001)", "family": "metals on semiconductors and insulators", "design": {"substrate": "SrHBr", "film": "Co Fm-3m", "fit": 1}, "method": "One abrupt interface between two stoichiometric slabs in vacuum, at 0 K, with the film strained to the substrate. Indices are on the axes of each space group's standard setting. Each crystal was relaxed beforehand in r²SCAN+rVV10 in VASP. The learned potential PET-MAD ranked its faces and endings, and with D3 chose the arrangement, and but for magnetic metals and some other magnets set the film's thinning and inner displacements and each slab's far face, which DFT holds as they are. r²SCAN+rVV10 in our DFT code (PAW, 480 eV, dipole correction) relaxed up to 6 Å on each side of the interface, and the same atoms of each slab alone, for up to three pairs of endings. The values are those of the pair with the highest work of separation less the cost of its two cuts, which is the potential's less what the bare slabs gain in DFT. Band edges are those of the unstrained bulk crystals in HSE06, plus any spin–orbit shift from r²SCAN in VASP, lined up by the atoms' potentials in each slab's middle, and followed to the interface along any field there.", "check_against_measurements": {"summary": "The barriers were compared with published measurements on 249 pairs, whatever face was measured and with a pair's two barriers related by its measured gap, and were 0.45 eV off for electrons and 0.53 for holes (root mean square), with the largest misses on wide gaps. Their differences between two substrates under one metal beat predicting none, though for electrons only narrowly without the gaps of over 5 eV, but those between two metals on one substrate didn't: they were 0.44 eV off against 0.38, though 70% of those measured at 0.2 eV or more had the right sign. The works were compared with those of 62 pairs, mostly from liquid drops on ceramics or glass and then raised by 28% (the median by which the solid metals' calculated surface energies exceed their liquids' measured surface tensions), and were 0.76 J/m² too high on average, most of all on nitrides, SiC and diamond, and their differences were worse than predicting none (1.04 against 0.54 J/m²). The dipole is unchecked. Where two metals' barriers were calculated to differ by 0.65 eV or more, the measured difference was typically a third of that, so a ranking of metals is the calculation's, and may not hold in real contacts. The 25 electron barriers that were calculated at 0.6 eV or less, with 1.5 eV or more for holes, were 0.5 eV too low on average. About a fifth of the library was added after this comparison: most of its magnets, ordered alloys and semimetals, every crystal of over 24 atoms, and those with Pr, Nd or a noble gas. Eleven electron barriers with those metals, seven of them Cr's, were then 0.77 eV off, or 0.43 without Cr on BN, which was 2.2 eV too low. Three more were stopped unfinished.", "properties": {"electron barrier": {"bar": "missed, with an error in a change of substrate of 0.63 eV, against a bar of 0.40 and 1.31 for predicting no change", "least_change_taken_as_resolved": "0.65 eV"}, "hole barrier": {"bar": "missed, with an error in a change of substrate of 0.80 eV, against a bar of 0.40 and 1.71 for predicting no change", "least_change_taken_as_resolved": "0.8 eV"}}, "failed": {"a barrier's change between two metals on one substrate": "an error of 0.44 eV, against a bar of 0.40 and 0.38 for predicting no change", "work of separation": "an error in a change of 1.04 J/m², against a bar of 0.45 and 0.54 for predicting no change"}}, "known_limit": "Against measurements of liquid metals on crystals with a gap, this method's works of separation did worse than predicting no change. They are those of ideal, clean faces, and can be many times the measured ones, above all on diamond, SiC and nitrides.", "warnings": ["Nothing tests how far the two crystals would react in time, or whether this interface could be grown. Other faces, endings or oxygen contents can give very different values."], "substrate": {"formula": "SrHBr", "space_group": "P4/nmm", "lattice_lengths_A": [4.213, 4.213, 7.243], "face": "(001)", "cells_in_the_ending": 1, "outer_planes_before_relaxing": "Br, Sr at 1.2 Å, H₂ at 2.5 Å", "on_the_relaxed_bare_face": "each element's outermost atom lies at a depth of 0.0 Å for Br, 1.3 Å for Sr and 2.6 Å for H", "hse06_gap_eV": 4.78, "r2scan_rvv10_gap_without_spin_orbit_coupling_eV": 4.16, "spin_orbit_coupling_included": true, "bare_ionisation_energy_eV": 6.96, "bare_electron_affinity_eV": 2.19}, "film": {"formula": "Co", "space_group": "Fm-3m", "lattice_lengths_A": [3.502, 3.502, 3.502], "face": "(111)", "cells_in_the_ending": 1, "outer_planes_before_relaxing": "Co, Co at 2.0 Å", "note": "The lattice lengths are the unstrained crystal's, and the bare levels the strained film's.", "bare_work_function_eV": 5.16}, "fit": "10 cells of Co(111) on 3 of SrHBr(001), with [1-21] along [100], in 53.3 Å² and 114 atoms; the film is strained by +2.1% and −1.8% in the plane and −0.2% along its normal", "values": {"electron_barrier_eV": 1.78, "hole_barrier_eV": 2.99, "work_of_separation_J_per_m2": 0.43, "shortest_distance_across_A": 2.53, "interface_dipole_eV": 1.19}, "standard_errors": {}, "definitions": {"electron_barrier_eV": "The substrate's conduction edge less the Fermi level.", "hole_barrier_eV": "The Fermi level less the substrate's valence edge.", "work_of_separation_J_per_m2": "The energy to part the interface into two relaxed slabs, with the film still strained.", "shortest_distance_across_A": "The shortest distance between an atom of the substrate and one of the film.", "interface_dipole_eV": "How far joining raises the film's levels against the substrate's, from where a common vacuum level puts them."}, "search": ["the learned potential PET-MAD, with D3's dispersion, relaxed 32 placings, and has a work of separation of 0.68 J/m² for this one", "SrHBr ends, before relaxing and in one cell of its face, in Br, Sr at 1.2 Å, H₂ at 2.5 Å", "the potential has no spin, and was given Ni in place of Co", "in the search, ferromagnetic Co kept its bulk's structure throughout"], "other_endings": [], "bonding": "shortest distance across 2.53 Å (Co–Br, the film's atom first); contacts within 1.17 times their covalent radii and 0.7 Å of both atoms' shortest: Co–Br 7.5 per nm² at 2.53–2.75 Å, Co–Sr 3.8 per nm² at 3.48–3.55 Å", "structure": {"cell_A": [[4.213, 0.0, 0.0], [0.0, 12.64, 0.0], [0.0, 0.0, 46.08]], "symbols": "Br Sr H H Sr Br Br Sr H H Sr Br Br Sr H H Sr Br Br Sr H H Sr Br Br Sr H H Sr Br Br Sr H H Sr Br Br Sr H H Sr Br Br Sr H H Sr Br Br Sr H H Sr Br Co Co Co Co Co Co Co Co Co Co Co Co Co Co Co Co Co Co Co Co Co Co Co Co Co Co Co Co Co Co Co Co Co Co Co Co Co Co Co Co Co Co Co Co Co Co Co Co Co Co Co Co Co Co Co Co Co Co Co Co", "substrate_atoms": 54, "positions_from_the_learned_potential_A": [[2.11, 0.0, 7.13], [0.0, 2.11, 8.41], [0.0, 0.0, 9.74], [2.1, 2.11, 9.74], [2.1, 0.0, 11.09], [0.0, 2.11, 12.27], [2.11, 0.0, 14.47], [0.0, 2.11, 15.63], [0.0, 0.0, 16.99], [2.11, 2.11, 16.99], [2.11, 0.0, 18.35], [0.0, 2.11, 19.51], [2.11, 0.0, 21.71], [4.21, 2.12, 22.89], [0.0, 12.63, 24.2], [2.1, 2.11, 24.21], [2.11, 12.63, 25.57], [4.21, 2.09, 26.49], [2.11, 4.22, 7.13], [0.0, 6.32, 8.41], [0.0, 4.22, 9.74], [2.1, 6.32, 9.74], [2.1, 4.22, 11.09], [0.0, 6.32, 12.27], [2.11, 4.21, 14.47], [0.0, 6.32, 15.63], [0.0, 4.21, 16.99], [2.11, 6.32, 16.99], [2.11, 4.21, 18.35], [0.0, 6.32, 19.51], [2.11, 4.21, 21.71], [0.0, 6.32, 22.9], [0.0, 4.23, 24.25], [2.11, 6.32, 24.25], [2.11, 4.21, 25.65], [0.01, 6.33, 26.61], [2.11, 8.43, 7.13], [0.0, 10.53, 8.41], [0.0, 8.43, 9.74], [2.1, 10.53, 9.74], [2.1, 8.43, 11.09], [0.0, 10.53, 12.27], [2.11, 8.43, 14.47], [0.0, 10.53, 15.63], [0.0, 8.43, 16.99], [2.11, 10.53, 16.99], [2.11, 8.43, 18.35], [0.0, 10.53, 19.51], [2.11, 8.43, 21.71], [4.21, 10.53, 22.88], [0.0, 8.42, 24.24], [2.11, 10.52, 24.21], [2.11, 8.43, 25.64], [0.0, 10.55, 26.51], [2.75, 12.51, 38.95], [3.45, 11.24, 36.93], [2.05, 11.24, 34.91], [2.75, 12.51, 32.89], [3.45, 11.24, 30.87], [2.05, 11.24, 28.86], [2.75, 2.4, 38.95], [3.45, 1.13, 36.93], [2.05, 1.13, 34.91], [2.75, 2.4, 32.89], [3.45, 1.13, 30.87], [2.05, 1.13, 28.86], [0.65, 1.13, 38.95], [1.35, 12.51, 36.93], [4.16, 12.51, 34.91], [0.65, 1.13, 32.89], [1.35, 12.51, 30.87], [4.16, 12.51, 28.86], [2.75, 4.92, 38.95], [3.45, 3.66, 36.93], [2.05, 3.66, 34.91], [2.75, 4.92, 32.89], [3.45, 3.66, 30.87], [2.05, 3.66, 28.86], [0.65, 3.66, 38.95], [1.35, 2.4, 36.93], [4.16, 2.4, 34.91], [0.65, 3.66, 32.89], [1.35, 2.4, 30.87], [4.16, 2.4, 28.86], [2.75, 7.45, 38.95], [3.45, 6.19, 36.93], [2.05, 6.19, 34.91], [2.75, 7.45, 32.89], [3.45, 6.19, 30.87], [2.05, 6.19, 28.86], [0.65, 6.19, 38.95], [1.35, 4.92, 36.93], [4.16, 4.92, 34.91], [0.65, 6.19, 32.89], [1.35, 4.92, 30.87], [4.16, 4.92, 28.86], [2.75, 9.98, 38.95], [3.45, 8.71, 36.93], [2.05, 8.71, 34.91], [2.75, 9.98, 32.89], [3.45, 8.71, 30.87], [2.05, 8.71, 28.86], [0.65, 8.71, 38.95], [1.35, 7.45, 36.93], [4.16, 7.45, 34.91], [0.65, 8.71, 32.89], [1.35, 7.45, 30.87], [4.16, 7.45, 28.86], [0.65, 11.24, 38.95], [1.35, 9.98, 36.93], [4.16, 9.98, 34.91], [0.65, 11.24, 32.89], [1.35, 9.98, 30.87], [4.16, 9.98, 28.86]], "relaxed_positions_A": [[2.11, 0.0, 7.13], [0.0, 2.11, 8.41], [0.0, 0.0, 9.74], [2.1, 2.11, 9.74], [2.1, 0.0, 11.09], [0.0, 2.11, 12.27], [2.11, 0.0, 14.47], [0.0, 2.11, 15.63], [0.0, 0.0, 16.99], [2.11, 2.11, 16.99], [2.11, 0.0, 18.35], [0.0, 2.11, 19.51], [2.11, 0.0, 21.71], [4.21, 2.12, 22.81], [-0.0, 12.63, 24.11], [2.1, 2.12, 24.12], [2.1, 12.64, 25.41], [4.21, 2.07, 26.39], [2.11, 4.22, 7.13], [0.0, 6.32, 8.41], [0.0, 4.22, 9.74], [2.1, 6.32, 9.74], [2.1, 4.22, 11.09], [0.0, 6.32, 12.27], [2.11, 4.21, 14.47], [0.0, 6.32, 15.63], [0.0, 4.21, 16.99], [2.11, 6.32, 16.99], [2.11, 4.21, 18.35], [0.0, 6.32, 19.51], [2.11, 4.21, 21.71], [-0.01, 6.32, 22.84], [-0.01, 4.24, 24.17], [2.1, 6.32, 24.19], [2.1, 4.19, 25.5], [-0.03, 6.29, 26.54], [2.11, 8.43, 7.13], [0.0, 10.53, 8.41], [0.0, 8.43, 9.74], [2.1, 10.53, 9.74], [2.1, 8.43, 11.09], [0.0, 10.53, 12.27], [2.11, 8.43, 14.47], [0.0, 10.53, 15.63], [0.0, 8.43, 16.99], [2.11, 10.53, 16.99], [2.11, 8.43, 18.35], [0.0, 10.53, 19.51], [2.11, 8.43, 21.71], [4.21, 10.52, 22.82], [-0.01, 8.4, 24.19], [2.1, 10.51, 24.14], [2.1, 8.44, 25.54], [-0.01, 10.58, 26.42], [2.84, 12.51, 38.98], [3.55, 11.24, 36.97], [2.14, 11.24, 34.95], [2.8, 12.51, 32.94], [3.45, 11.24, 30.89], [2.02, 11.26, 29.01], [2.84, 2.4, 38.98], [3.55, 1.13, 36.97], [2.14, 1.13, 34.95], [2.79, 2.4, 32.94], [3.46, 1.14, 30.9], [2.02, 1.11, 29.01], [0.74, 1.13, 38.98], [1.44, 12.51, 36.97], [4.25, 12.51, 34.95], [0.69, 1.13, 32.95], [1.35, 12.51, 30.93], [4.12, 12.51, 28.99], [2.84, 4.92, 38.98], [3.55, 3.66, 36.97], [2.14, 3.66, 34.95], [2.79, 4.92, 32.93], [3.46, 3.66, 30.9], [2.01, 3.67, 29.01], [0.74, 3.66, 38.98], [1.44, 2.4, 36.97], [4.25, 2.4, 34.95], [0.69, 3.66, 32.94], [1.34, 2.39, 30.92], [4.13, 2.4, 28.9], [2.84, 7.45, 38.98], [3.55, 6.19, 36.97], [2.14, 6.19, 34.95], [2.79, 7.45, 32.93], [3.45, 6.19, 30.88], [2.02, 6.19, 29.01], [0.74, 6.19, 38.98], [1.44, 4.92, 36.97], [4.25, 4.92, 34.95], [0.69, 6.19, 32.94], [1.34, 4.93, 30.92], [4.13, 4.92, 28.91], [2.84, 9.98, 38.98], [3.55, 8.72, 36.97], [2.14, 8.72, 34.95], [2.79, 9.98, 32.94], [3.46, 8.72, 30.91], [2.01, 8.71, 29.01], [0.74, 8.72, 38.98], [1.44, 7.45, 36.97], [4.25, 7.45, 34.95], [0.69, 8.71, 32.94], [1.34, 7.45, 30.92], [4.13, 7.47, 28.9], [0.74, 11.24, 38.98], [1.44, 9.98, 36.97], [4.25, 9.98, 34.95], [0.69, 11.24, 32.94], [1.34, 9.98, 30.92], [4.12, 9.98, 28.9]], "largest_force_eV_per_A": 0.028}, "run_times": ["structure search with the learned potential PET-MAD and D3 (114 atoms): 87 s on 16 vCPUs (AMD EPYC).", "r²SCAN+rVV10 potentials and edges of a bulk crystal in our DFT code (6 atoms): 4 s on 16 vCPUs (AMD EPYC).", "HSE06 band edges of a bulk crystal in our DFT code (6 atoms): 7 s on 16 vCPUs (AMD EPYC).", "r²SCAN+rVV10 relaxation of a slab in our DFT code, 3 runs (54 to 114 atoms): 35 to 1,538 s each on 16 vCPUs (Intel Xeon).", "r²SCAN+rVV10 single point of a slab in our DFT code (114 atoms): 731 s on 60 vCPUs (Intel Xeon).", "r²SCAN+rVV10 single point of a slab in our DFT code, 2 runs (54 to 60 atoms): 161 to 581 s each on 16 vCPUs (Intel Xeon)."]}